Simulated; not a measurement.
{"material": "Pm-3m ZrRu(111) on Pnma InSbS₃(001)", "family": "metals on semiconductors and insulators", "design": {"substrate": "InSbS3", "film": "ZrRu", "fit": 1}, "method": "One abrupt interface between two stoichiometric slabs in vacuum, at 0 K, with the film strained to the substrate. Indices are on the axes of each space group's standard setting. Each crystal was relaxed beforehand in r²SCAN+rVV10 in VASP. The learned potential PET-MAD ranked its faces and endings, and with D3 chose the arrangement, and but for magnetic metals and some other magnets set the film's thinning and inner displacements and each slab's far face, which DFT holds as they are. r²SCAN+rVV10 in our DFT code (PAW, 480 eV, dipole correction) relaxed up to 6 Å on each side of the interface, and the same atoms of each slab alone, for up to three pairs of endings. The values are those of the pair with the highest work of separation less the cost of its two cuts, which is the potential's less what the bare slabs gain in DFT. Band edges are those of the unstrained bulk crystals in HSE06, plus any spin–orbit shift from r²SCAN in VASP, lined up by the atoms' potentials in each slab's middle, and followed to the interface along any field there.", "check_against_measurements": {"summary": "The barriers were compared with published measurements on 249 pairs, whatever face was measured and with a pair's two barriers related by its measured gap, and were 0.45 eV off for electrons and 0.53 for holes (root mean square), with the largest misses on wide gaps. Their differences between two substrates under one metal beat predicting none, though for electrons only narrowly without the gaps of over 5 eV, but those between two metals on one substrate didn't: they were 0.44 eV off against 0.38, though 70% of those measured at 0.2 eV or more had the right sign. The works were compared with those of 62 pairs, mostly from liquid drops on ceramics or glass and then raised by 28% (the median by which the solid metals' calculated surface energies exceed their liquids' measured surface tensions), and were 0.76 J/m² too high on average, most of all on nitrides, SiC and diamond, and their differences were worse than predicting none (1.04 against 0.54 J/m²). The dipole is unchecked. Where two metals' barriers were calculated to differ by 0.65 eV or more, the measured difference was typically a third of that, so a ranking of metals is the calculation's, and may not hold in real contacts. The 25 electron barriers that were calculated at 0.6 eV or less, with 1.5 eV or more for holes, were 0.5 eV too low on average. About a fifth of the library was added after this comparison: most of its magnets, ordered alloys and semimetals, every crystal of over 24 atoms, and those with Pr, Nd or a noble gas. Eleven electron barriers with those metals, seven of them Cr's, were then 0.77 eV off, or 0.43 without Cr on BN, which was 2.2 eV too low. Three more were stopped unfinished.", "properties": {"electron barrier": {"bar": "missed, with an error in a change of substrate of 0.63 eV, against a bar of 0.40 and 1.31 for predicting no change", "least_change_taken_as_resolved": "0.65 eV"}, "hole barrier": {"bar": "missed, with an error in a change of substrate of 0.80 eV, against a bar of 0.40 and 1.71 for predicting no change", "least_change_taken_as_resolved": "0.8 eV"}}, "failed": {"a barrier's change between two metals on one substrate": "an error of 0.44 eV, against a bar of 0.40 and 0.38 for predicting no change", "work of separation": "an error in a change of 1.04 J/m², against a bar of 0.45 and 0.54 for predicting no change"}}, "known_limit": "Against measurements of liquid metals on crystals with a gap, this method's works of separation did worse than predicting no change. They are those of ideal, clean faces, and can be many times the measured ones, above all on diamond, SiC and nitrides.", "warnings": ["Nothing tests how far the two crystals would react in time, or whether this interface could be grown. Other faces, endings or oxygen contents can give very different values."], "caution": "Some of these results are doubtful; see the notes after them.", "substrate": {"formula": "InSbS3", "space_group": "Pnma", "lattice_lengths_A": [9.315, 3.827, 13.332], "face": "(001)", "cells_in_the_ending": 1, "outer_planes_before_relaxing": "S, Sb at 0.8 Å, S at 1.2 Å, In at 2.2 Å", "on_the_relaxed_bare_face": "each element's outermost atom lies at a depth of 0.0 Å for S, 0.9 Å for Sb and 2.0 Å for In", "hse06_gap_eV": 2.15, "r2scan_rvv10_gap_without_spin_orbit_coupling_eV": 1.7, "spin_orbit_coupling_included": true, "bare_ionisation_energy_eV": 6.54, "bare_electron_affinity_eV": 4.39}, "film": {"formula": "ZrRu", "space_group": "Pm-3m", "lattice_lengths_A": [3.254, 3.254, 3.254], "face": "(111)", "cells_in_the_ending": 1, "outer_planes_before_relaxing": "Ru, Zr at 0.9 Å, Ru at 1.9 Å, Zr at 2.8 Å", "on_the_relaxed_bare_face": "each element's outermost atom lies at a depth of 0.0 Å for Ru and 0.6 Å for Zr", "note": "The lattice lengths are the unstrained crystal's, and the bare levels the strained film's.", "bare_work_function_eV": 4.1}, "fit": "4 cells of ZrRu(111) on 2 of InSbS₃(001), with [1-21] along [010], in 71.3 Å² and 116 atoms; the film is strained by +1.2% and −4.0% in the plane and +1.9% along its normal", "values": {"electron_barrier_eV": 0.68, "hole_barrier_eV": 1.47, "work_of_separation_J_per_m2": 2.92, "shortest_distance_across_A": 2.31, "interface_dipole_eV": -0.98}, "standard_errors": {}, "definitions": {"electron_barrier_eV": "The substrate's conduction edge less the Fermi level.", "hole_barrier_eV": "The Fermi level less the substrate's valence edge.", "work_of_separation_J_per_m2": "The energy to part the interface into two relaxed slabs, with the film still strained.", "shortest_distance_across_A": "The shortest distance between an atom of the substrate and one of the film.", "interface_dipole_eV": "How far joining raises the film's levels against the substrate's, from where a common vacuum level puts them."}, "search": ["the learned potential PET-MAD, with D3's dispersion, relaxed 32 placings of 2 pairs of endings, and has a work of separation of 2.97 J/m² for this one", "InSbS₃ ends, before relaxing and in one cell of its face, in S, Sb at 0.8 Å, S at 1.2 Å, In at 2.2 Å", "ZrRu ends, before relaxing and in one cell of its face, in Ru, Zr at 0.9 Å, Ru at 1.9 Å, Zr at 2.8 Å"], "other_endings": ["in the same DFT with ZrRu ending in Zr, Ru at 0.9 Å, Zr at 1.9 Å, Ru at 2.8 Å, which ranks 0.88 J/m² behind: electron barrier 0.02 eV, hole barrier 2.14 eV, dipole −1.39 eV and work of separation 2.03 J/m², with a bare work function of 3.02 eV for ZrRu and Ru–S nearest across (its joined cell's furthest atom, of Sb, moved 1.69 Å; less sure, for charge in r²SCAN's own bands, a rearranged joined cell and the start of a reaction or of mixing)"], "bonding": "shortest distance across 2.31 Å (Ru–S, the film's atom first); contacts within 1.17 times their covalent radii and 0.7 Å of both atoms' shortest: Ru–S 11.2 per nm² at 2.31–2.55 Å, Zr–S 9.8 per nm² at 2.43–2.97 Å, Ru–Sb 11.2 per nm² at 2.54–3.14 Å, Ru–In 1.4 per nm² at 2.67 Å, Zr–Sb 7.0 per nm² at 2.95–3.17 Å", "structure": {"cell_A": [[7.654, 0.0, 0.0], [0.0, 9.315, 0.0], [0.0, 0.0, 46.08]], "symbols": "S Sb S In S S In S Sb S S Sb S In S S In S Sb S S Sb S In S S In S Sb S S Sb S In S S In S Sb S S Sb S In S S In S Sb S S Sb S In S S In S Sb S Zr Ru Zr Ru Zr Ru Zr Ru Zr Ru Zr Ru Zr Ru Zr Ru Zr Ru Zr Ru Zr Ru Zr Ru Zr Ru Zr Ru Zr Ru Zr Ru Zr Ru Zr Ru Zr Ru Zr Ru Zr Ru Zr Ru Zr Ru Zr Ru Zr Ru Zr Ru Zr Ru Zr Ru", "substrate_atoms": 60, "positions_from_the_learned_potential_A": [[2.87, 7.65, 6.95], [0.96, 9.11, 7.88], [0.96, 4.52, 8.07], [2.87, 5.96, 8.96], [2.87, 1.45, 9.52], [0.96, 7.77, 9.94], [0.96, 3.29, 10.3], [2.88, 4.71, 11.23], [2.87, 0.22, 11.7], [0.96, 1.77, 12.44], [0.96, 6.43, 13.6], [2.87, 4.9, 14.38], [2.87, 0.03, 14.79], [0.96, 7.91, 15.75], [0.96, 3.18, 16.13], [2.87, 6.14, 16.58], [2.87, 1.4, 16.95], [0.96, 9.28, 17.91], [0.96, 4.42, 18.32], [2.87, 2.89, 19.11], [2.87, 7.54, 20.26], [1.02, 9.11, 21.12], [0.97, 4.73, 21.61], [2.92, 6.24, 22.43], [2.76, 1.54, 22.31], [1.06, 7.83, 23.3], [0.76, 2.87, 23.2], [3.37, 4.93, 26.43], [3.37, 9.15, 25.81], [1.69, 2.08, 25.5], [6.7, 7.65, 6.95], [4.79, 9.11, 7.88], [4.79, 4.52, 8.07], [6.7, 5.96, 8.96], [6.7, 1.45, 9.52], [4.79, 7.77, 9.94], [4.79, 3.29, 10.3], [6.7, 4.71, 11.23], [6.7, 0.22, 11.7], [4.78, 1.77, 12.44], [4.78, 6.43, 13.6], [6.7, 4.9, 14.38], [6.7, 0.03, 14.79], [4.78, 7.91, 15.75], [4.78, 3.18, 16.13], [6.7, 6.14, 16.58], [6.7, 1.4, 16.95], [4.78, 9.28, 17.91], [4.78, 4.42, 18.32], [6.7, 2.89, 19.11], [6.7, 7.54, 20.26], [4.84, 9.09, 21.0], [4.8, 4.59, 22.04], [6.74, 6.22, 22.58], [6.6, 1.28, 22.91], [4.79, 7.89, 23.25], [4.61, 2.66, 23.68], [7.22, 4.85, 24.9], [7.05, 7.58, 26.08], [6.32, 2.35, 26.56], [5.98, 5.08, 39.13], [4.64, 7.4, 38.16], [3.36, 5.08, 37.39], [5.9, 5.07, 36.4], [4.61, 7.41, 35.43], [3.32, 5.08, 34.47], [5.85, 5.08, 33.51], [4.58, 7.41, 32.55], [3.27, 5.07, 31.6], [5.8, 5.05, 30.64], [4.56, 7.32, 29.68], [3.23, 5.14, 28.79], [5.92, 4.8, 27.21], [4.59, 7.18, 27.1], [5.98, 0.42, 39.13], [4.64, 2.74, 38.16], [3.36, 0.42, 37.39], [5.9, 0.42, 36.4], [4.61, 2.75, 35.43], [3.32, 0.42, 34.47], [5.85, 0.42, 33.51], [4.58, 2.75, 32.55], [3.29, 0.43, 31.57], [5.8, 0.42, 30.63], [4.55, 2.8, 29.59], [3.2, 0.48, 28.73], [5.66, 0.31, 27.79], [4.01, 2.31, 26.23], [2.15, 7.4, 39.13], [0.81, 0.42, 38.16], [7.19, 7.4, 37.39], [2.08, 7.4, 36.4], [0.79, 0.42, 35.43], [7.15, 7.41, 34.47], [2.02, 7.41, 33.51], [0.75, 0.42, 32.55], [7.11, 7.41, 31.61], [1.99, 7.41, 30.66], [0.7, 0.45, 29.68], [7.08, 7.4, 28.8], [1.97, 7.47, 27.75], [0.66, 0.46, 27.05], [2.15, 2.75, 39.13], [0.81, 5.07, 38.16], [7.19, 2.75, 37.39], [2.08, 2.75, 36.4], [0.79, 5.08, 35.43], [7.15, 2.75, 34.47], [2.02, 2.75, 33.51], [0.75, 5.08, 32.55], [7.1, 2.76, 31.6], [2.01, 2.78, 30.66], [0.62, 5.11, 29.65], [7.12, 2.72, 28.8], [1.93, 2.91, 27.77], [0.89, 5.36, 26.96]], "relaxed_positions_A": [[2.87, 7.65, 6.95], [0.96, 9.11, 7.88], [0.96, 4.52, 8.07], [2.87, 5.96, 8.96], [2.87, 1.45, 9.52], [0.96, 7.77, 9.94], [0.96, 3.29, 10.3], [2.88, 4.71, 11.23], [2.87, 0.22, 11.7], [0.96, 1.77, 12.44], [0.96, 6.43, 13.6], [2.87, 4.9, 14.38], [2.87, 0.03, 14.79], [0.96, 7.91, 15.75], [0.96, 3.18, 16.13], [2.87, 6.14, 16.58], [2.87, 1.4, 16.95], [0.96, 9.28, 17.91], [0.96, 4.42, 18.32], [2.87, 2.89, 19.11], [2.87, 7.54, 20.26], [1.01, 9.1, 21.13], [0.97, 4.71, 21.63], [2.91, 6.22, 22.42], [2.76, 1.56, 22.3], [1.05, 7.81, 23.3], [0.77, 2.85, 23.24], [3.32, 5.18, 26.47], [3.42, 9.12, 25.76], [1.69, 2.08, 25.57], [6.7, 7.65, 6.95], [4.79, 9.11, 7.88], [4.79, 4.52, 8.07], [6.7, 5.96, 8.96], [6.7, 1.45, 9.52], [4.79, 7.77, 9.94], [4.79, 3.29, 10.3], [6.7, 4.71, 11.23], [6.7, 0.22, 11.7], [4.78, 1.77, 12.44], [4.78, 6.43, 13.6], [6.7, 4.9, 14.38], [6.7, 0.03, 14.79], [4.78, 7.91, 15.75], [4.78, 3.18, 16.13], [6.7, 6.14, 16.58], [6.7, 1.4, 16.95], [4.78, 9.28, 17.91], [4.78, 4.42, 18.32], [6.7, 2.89, 19.11], [6.7, 7.54, 20.26], [4.84, 9.08, 21.02], [4.8, 4.59, 22.04], [6.75, 6.2, 22.59], [6.61, 1.24, 22.99], [4.78, 7.88, 23.27], [4.61, 2.64, 23.68], [7.25, 4.86, 24.93], [7.09, 7.61, 26.12], [6.28, 2.49, 26.65], [5.99, 5.12, 39.17], [4.65, 7.45, 38.21], [3.38, 5.12, 37.44], [5.92, 5.12, 36.45], [4.63, 7.45, 35.48], [3.34, 5.12, 34.52], [5.87, 5.12, 33.55], [4.59, 7.45, 32.59], [3.29, 5.1, 31.65], [5.84, 5.11, 30.72], [4.58, 7.4, 29.77], [3.3, 5.18, 28.87], [5.89, 4.9, 27.23], [4.64, 7.24, 27.15], [5.99, 0.46, 39.17], [4.65, 2.79, 38.21], [3.38, 0.46, 37.44], [5.92, 0.46, 36.45], [4.63, 2.79, 35.48], [3.34, 0.46, 34.52], [5.87, 0.47, 33.55], [4.59, 2.8, 32.59], [3.31, 0.49, 31.61], [5.85, 0.46, 30.69], [4.6, 2.83, 29.63], [3.27, 0.5, 28.83], [5.72, 0.37, 27.78], [4.02, 2.23, 26.25], [2.17, 7.45, 39.17], [0.83, 0.46, 38.21], [7.21, 7.45, 37.44], [2.09, 7.45, 36.45], [0.8, 0.46, 35.48], [7.16, 7.45, 34.52], [2.04, 7.45, 33.55], [0.76, 0.47, 32.59], [7.14, 7.46, 31.65], [2.02, 7.46, 30.7], [0.74, 0.48, 29.73], [7.12, 7.44, 28.86], [2.0, 7.5, 27.77], [0.75, 0.43, 27.07], [2.17, 2.79, 39.17], [0.83, 5.12, 38.21], [7.21, 2.79, 37.44], [2.09, 2.79, 36.45], [0.8, 5.12, 35.48], [7.16, 2.79, 34.52], [2.04, 2.8, 33.55], [0.76, 5.12, 32.59], [7.12, 2.8, 31.64], [2.04, 2.83, 30.71], [0.65, 5.14, 29.71], [7.2, 2.75, 28.84], [2.05, 2.95, 27.81], [0.91, 5.37, 27.02]], "largest_force_eV_per_A": 0.054}, "notes_on_the_results": {"warnings": ["The joined cell has rearranged, moving an atom of Sb in InSbS₃ by 2.3 Å, and another search could end elsewhere.", "The crystals have begun to react or mix, and the values include that. These atoms have lost at least half of their shortest bonds to their own crystal, and are bonded to the other: 1 S of InSbS₃ (from In to Ru), 1 In of InSbS₃ (from S to Ru) and 1 S of InSbS₃ (from Sb to Ru)."]}, "run_times": ["structure search with the learned potential PET-MAD and D3 (116 atoms): 363 s on 16 vCPUs (AMD EPYC).", "r²SCAN+rVV10 potentials and edges of a bulk crystal in our DFT code (20 atoms): 7 s on 16 vCPUs (Intel Xeon).", "HSE06 band edges of a bulk crystal in our DFT code (20 atoms): 15 s on 16 vCPUs (AMD EPYC).", "r²SCAN+rVV10 relaxation of a slab in our DFT code, 5 runs (56 to 116 atoms): 33 to 461 s each on 16 vCPUs (AMD EPYC, Intel Xeon).", "r²SCAN+rVV10 single point of a slab in our DFT code, 5 runs (56 to 116 atoms): 23 to 319 s each on 16 vCPUs (AMD EPYC, Intel Xeon)."]}